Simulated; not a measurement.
{"formula": "SrAg2Al", "space_group": "P6_3/mmc", "property": "orbital make-up of the electronic states", "method": {"name": "r²SCAN, with Löwdin's projections of the states", "program": "our DFT code", "known_error": "In our tests on 61 crystals, our DFT code and VASP agreed within 0.05 eV on a centre and 1 point on a share nine times in ten, but another choice of orbitals often changes a share by 10 to 60% of itself, and typically moves a centre by 0.1 eV, or by 0.3 for an early metal's d and 0.7 for a metal's p."}, "notes": ["Our DFT code projects the states on free atoms' orbitals, made orthogonal by Löwdin's method, and our own script averages over energy, so counts and shares are approximate.", "A shell's centre is the mean energy of the middle 80% of its filled states, over all its element's atoms, and its marks are the means around their 10% and 90% points. Its count includes its share of the bonds, so a formally empty shell has one too.", "Energies are from the Fermi level, and states are counted down to −12 eV, or −17 for Al 3p. A shell may have gaps between its marks, so its centre is a mean and needn't be a level. Weight in a distant band can pull a mark far out, and the centre too.", "Densities of states are of both spins, and are converged to about 5%, except beside narrow peaks and in dips. Those at the Fermi level are averaged over about 0.1 eV, so beside a steep edge they take in its tail.", "The rest of the states lies in shells that aren't named, such as most elements' outer s, or in no orbital, as between the atoms. Most metals' empty p shells aren't projected on, so their neighbours' counts and shares take in part of that weight.", "The empty d shell of Sr is projected on for the shares, and not for the counts.", "The d shell of Sr is wide enough to take in part of the neighbours' states, so its weight at the Fermi level can be too high."], "values": {"filled_shells": {"Ag 4d": {"electrons_per_atom": 9.8, "centre_eV": -5.3, "lower_mark_eV": -6.2, "upper_mark_eV": -4.4}, "Al 3p": {"electrons_per_atom": 3.0, "centre_eV": -2.19, "lower_mark_eV": -5.9, "upper_mark_eV": -0.3}}, "states_at_the_fermi_level_per_eV_per_atom": 0.46, "mean_states_per_eV_per_atom_in_ranges_from_the_fermi_level": {"−1.5 to 0 eV": 0.42, "−0.3 to 0 eV": 0.49, "0 to 0.3 eV": 0.43, "0 to 1.5 eV": 0.43}, "shares_at_the_fermi_level_percent": {"Al 3p": 47, "Sr 4d": 25, "Ag 4d": 7, "the rest": 21}, "states_at_the_fermi_level_per_eV_per_atom_of_its_element": {"Sr 4d": 0.46, "Ag 4d": 0.062, "Al 3p": 0.87}}, "structure": {"cell": {"a": 4.579, "c": 10.847}, "sites": [["Sr", "2c", "1/3", "2/3", 0.25], ["Ag", "4f", "1/3", "2/3", 0.5475], ["Al", "2a", 0, 0, 0]], "relaxed_in": "r²SCAN", "starting_structure": "a guess, made by putting other elements into a known structure and scaling its cell"}, "ground_state": {"method": "r²SCAN", "program": "our DFT code", "energy_above_hull_meV_per_atom": 35, "magnetic_order": "none"}, "notes_on_the_results": {"notes": ["Within 1.5 eV of the Fermi level the density of states, per eV and atom and averaged over about 0.1 eV, is highest (0.55) at +1.00 eV. It stays above half of that from −2.53 to +1.38 eV, which reaches beyond those 1.5 eV. Within 1.5 eV of the Fermi level it is lowest (0.26) at +1.45 eV."]}, "run_times": {"this_property": ["Our DFT code, r²SCAN single point with density of states, 2 runs (8 atoms, 324 k-points, 1,734-point k-mesh for the density of states): 54 to 57 s each on 4 vCPUs (Intel Xeon).", "Of these, the runs added for the analysis of the shells (methods run: r²SCAN) used 3.6 vCPU-minutes.", "Of these, the runs added for the analysis of the Fermi level (methods run: r²SCAN) used 3.8 vCPU-minutes.", "A calculation may also rest on runs that weren't added for it."]}}